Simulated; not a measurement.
{"material": "P4/mbm Hf₃Ge₂(100) on I4/mmm Ca₄As₂O(001)", "family": "metals on semiconductors and insulators", "design": {"substrate": "Ca4As2O", "film": "Hf3Ge2", "fit": 1}, "method": "One abrupt interface between two stoichiometric slabs in vacuum, at 0 K, with the film strained to the substrate. Indices are on the axes of each space group's standard setting. Each crystal was relaxed beforehand in r²SCAN+rVV10 in VASP. The learned potential PET-MAD ranked its faces and endings, and with D3 chose the arrangement, and but for magnetic metals and some other magnets set the film's thinning and inner displacements and each slab's far face, which DFT holds as they are. r²SCAN+rVV10 in our DFT code (PAW, 480 eV, dipole correction) relaxed up to 6 Å on each side of the interface, and the same atoms of each slab alone, for up to three pairs of endings. The values are those of the pair with the highest work of separation less the cost of its two cuts, which is the potential's less what the bare slabs gain in DFT. Band edges are those of the unstrained bulk crystals in HSE06, plus any spin–orbit shift from r²SCAN in VASP, lined up by the atoms' potentials in each slab's middle, and followed to the interface along any field there.", "check_against_measurements": {"summary": "The barriers were compared with published measurements on 249 pairs, whatever face was measured and with a pair's two barriers related by its measured gap, and were 0.45 eV off for electrons and 0.53 for holes (root mean square), with the largest misses on wide gaps. Their differences between two substrates under one metal beat predicting none, though for electrons only narrowly without the gaps of over 5 eV, but those between two metals on one substrate didn't: they were 0.44 eV off against 0.38, though 70% of those measured at 0.2 eV or more had the right sign. The works were compared with those of 62 pairs, mostly from liquid drops on ceramics or glass and then raised by 28% (the median by which the solid metals' calculated surface energies exceed their liquids' measured surface tensions), and were 0.76 J/m² too high on average, most of all on nitrides, SiC and diamond, and their differences were worse than predicting none (1.04 against 0.54 J/m²). The dipole is unchecked. Where two metals' barriers were calculated to differ by 0.65 eV or more, the measured difference was typically a third of that, so a ranking of metals is the calculation's, and may not hold in real contacts. The 25 electron barriers that were calculated at 0.6 eV or less, with 1.5 eV or more for holes, were 0.5 eV too low on average. About a fifth of the library was added after this comparison: most of its magnets, ordered alloys and semimetals, every crystal of over 24 atoms, and those with Pr, Nd or a noble gas. Eleven electron barriers with those metals, seven of them Cr's, were then 0.77 eV off, or 0.43 without Cr on BN, which was 2.2 eV too low. Three more were stopped unfinished.", "properties": {"electron barrier": {"bar": "missed, with an error in a change of substrate of 0.63 eV, against a bar of 0.40 and 1.31 for predicting no change", "least_change_taken_as_resolved": "0.65 eV"}, "hole barrier": {"bar": "missed, with an error in a change of substrate of 0.80 eV, against a bar of 0.40 and 1.71 for predicting no change", "least_change_taken_as_resolved": "0.8 eV"}}, "failed": {"a barrier's change between two metals on one substrate": "an error of 0.44 eV, against a bar of 0.40 and 0.38 for predicting no change", "work of separation": "an error in a change of 1.04 J/m², against a bar of 0.45 and 0.54 for predicting no change"}}, "known_limit": "Against measurements of liquid metals on crystals with a gap, this method's works of separation did worse than predicting no change. They are those of ideal, clean faces, and can be many times the measured ones, above all on diamond, SiC and nitrides. Our DFT code often warns that a k-mesh, which is shifted off Γ, lacks the crystal's symmetry. For 107 bulk crystals with that warning, the HSE06 gaps were within 0.1 eV of VASP's. Its effect on the slabs is untested.", "warnings": ["Nothing tests how far the two crystals would react in time, or whether this interface could be grown. Other faces, endings or oxygen contents can give very different values."], "caution": "Some of these results are doubtful; see the notes after them.", "substrate": {"formula": "Ca4As2O", "space_group": "I4/mmm", "lattice_lengths_A": [4.53, 4.53, 15.358], "face": "(001)", "cells_in_the_ending": 1, "outer_planes_before_relaxing": "Ca, As at 0.5 Å, Ca₂O at 2.6 Å", "on_the_relaxed_bare_face": "each element's outermost atom lies at a depth of 0.0 Å for Ca, 0.4 Å for As and 2.5 Å for O", "hse06_gap_eV": 1.86, "r2scan_rvv10_gap_without_spin_orbit_coupling_eV": 1.55, "spin_orbit_coupling_included": true, "bare_ionisation_energy_eV": 3.9, "bare_electron_affinity_eV": 2.05}, "film": {"formula": "Hf3Ge2", "space_group": "P4/mbm", "lattice_lengths_A": [7.088, 7.088, 3.684], "face": "(100)", "cells_in_the_ending": 1, "outer_planes_before_relaxing": "Hf, HfGe at 1.1 Å, HfGe at 2.5 Å", "on_the_relaxed_bare_face": "each element's outermost atom lies at a depth of 0.0 Å for Hf and 0.7 Å for Ge", "note": "The lattice lengths are the unstrained crystal's, and the bare levels the strained film's.", "bare_work_function_eV": 3.5}, "fit": "4 cells of Hf₃Ge₂(100) on 5 of Ca₄As₂O(001), with [012] along [2-10], in 102.6 Å² and 185 atoms; the film is strained by +1.1% and −2.8% in the plane and +1.0% along its normal", "values": {"electron_barrier_eV": 0.35, "hole_barrier_eV": 1.51, "work_of_separation_J_per_m2": 1.38, "shortest_distance_across_A": 2.67, "interface_dipole_eV": 1.1}, "standard_errors": {}, "definitions": {"electron_barrier_eV": "The substrate's conduction edge less the Fermi level.", "hole_barrier_eV": "The Fermi level less the substrate's valence edge.", "work_of_separation_J_per_m2": "The energy to part the interface into two relaxed slabs, with the film still strained.", "shortest_distance_across_A": "The shortest distance between an atom of the substrate and one of the film.", "interface_dipole_eV": "How far joining raises the film's levels against the substrate's, from where a common vacuum level puts them."}, "search": ["the learned potential PET-MAD, with D3's dispersion, relaxed 32 placings of 2 pairs of endings, and has a work of separation of 1.50 J/m² for this one", "Ca₄As₂O ends, before relaxing and in one cell of its face, in Ca, As at 0.5 Å, Ca₂O at 2.6 Å", "Hf₃Ge₂ ends, before relaxing and in one cell of its face, in Hf, HfGe at 1.1 Å, HfGe at 2.5 Å"], "other_endings": ["in the same DFT with Hf₃Ge₂ ending in HfGe, HfGe at 1.6 Å, Hf at 2.6 Å, which ranks 0.52 J/m² behind: electron barrier 0.86 eV, hole barrier 1.00 eV, dipole +1.25 eV and work of separation 0.87 J/m², with a bare work function of 4.16 eV for Hf₃Ge₂ and Ge–Ca nearest across (its joined cell's furthest atom, of Ca, moved 0.84 Å; less sure, for the start of a reaction or of mixing)"], "bonding": "shortest distance across 2.67 Å (Hf–As, the film's atom first); contacts within 1.17 times their covalent radii and 0.7 Å of both atoms' shortest: Hf–As 6.8 per nm² at 2.67–3.29 Å, Ge–Ca 3.9 per nm² at 2.86–3.19 Å, Hf–Ca 6.8 per nm² at 2.97–3.73 Å", "structure": {"cell_A": [[4.53, 9.061, 0.0], [-9.061, 4.53, 0.0], [0.0, 0.0, 50.4]], "symbols": "Ca As Ca Ca O As Ca Ca As Ca Ca O As Ca Ca As Ca Ca O As Ca Ca As Ca Ca O As Ca Ca As Ca Ca O As Ca Ca As Ca Ca O As Ca Ca As Ca Ca O As Ca Ca As Ca Ca O As Ca Ca As Ca Ca O As Ca Ca As Ca Ca O As Ca Ca As Ca Ca O As Ca Ca As Ca Ca O As Ca Ca As Ca Ca O As Ca Ca As Ca Ca O As Ca Ca As Ca Ca O As Ca Ge Hf Hf Ge Hf Ge Hf Hf Ge Hf Ge Hf Hf Ge Hf Ge Hf Hf Ge Hf Ge Hf Hf Ge Hf Ge Hf Hf Ge Hf Ge Hf Hf Ge Hf Ge Hf Hf Ge Hf Ge Hf Hf Ge Hf Ge Hf Hf Ge Hf Ge Hf Hf Ge Hf Ge Hf Hf Ge Hf Ge Hf Hf Ge Hf Ge Hf Hf Ge Hf Ge Hf Hf Ge Hf Ge Hf Hf Ge Hf", "substrate_atoms": 105, "positions_from_the_learned_potential_A": [[-4.53, 4.53, 7.32], [-2.27, 6.79, 7.72], [-2.27, 4.53, 9.84], [-4.53, 6.8, 9.84], [-4.53, 4.53, 9.79], [-2.27, 6.8, 11.94], [-4.53, 4.53, 12.47], [-2.27, 6.8, 14.88], [-4.53, 4.53, 15.41], [-4.53, 6.8, 17.51], [-2.27, 4.53, 17.51], [-2.27, 6.8, 17.51], [-0.0, 9.06, 19.62], [-2.27, 6.8, 20.15], [-4.53, 4.53, 22.56], [-2.27, 6.8, 23.09], [-2.26, 4.57, 25.3], [-4.52, 6.75, 25.09], [-4.55, 4.48, 25.26], [-2.46, 6.92, 27.37], [0.52, 8.95, 28.25], [-4.53, 9.06, 7.32], [-2.27, 11.32, 7.72], [-2.27, 9.06, 9.84], [-4.53, 11.33, 9.84], [-4.53, 9.06, 9.79], [-2.27, 11.33, 11.94], [-4.53, 9.06, 12.47], [-2.27, 11.33, 14.88], [-4.53, 9.06, 15.41], [-4.53, 11.33, 17.51], [-2.27, 9.06, 17.51], [-2.27, 11.33, 17.51], [-4.53, 4.53, 19.62], [-2.27, 11.33, 20.15], [-4.53, 9.06, 22.56], [-2.27, 11.33, 23.09], [-2.25, 9.06, 25.32], [-4.5, 11.32, 25.2], [-4.55, 9.03, 25.16], [-2.45, 11.19, 27.81], [-4.75, 4.46, 27.77], [0.0, 0.0, 7.32], [-6.8, 6.79, 7.72], [-6.8, 4.53, 9.84], [-0.0, 2.27, 9.84], [4.53, 9.06, 9.79], [-6.8, 6.8, 11.94], [-9.06, 4.53, 12.47], [-6.8, 6.8, 14.88], [-9.06, 4.53, 15.41], [0.0, 2.27, 17.51], [-6.8, 4.53, 17.51], [-6.8, 6.8, 17.51], [-4.53, 9.06, 19.62], [-6.8, 6.8, 20.15], [-9.06, 4.53, 22.56], [-6.8, 6.8, 23.09], [-6.8, 4.53, 25.07], [-0.02, 2.3, 25.09], [-9.05, 4.54, 25.13], [-6.84, 6.65, 27.18], [-4.98, 8.8, 27.53], [0.0, 4.53, 7.32], [2.26, 6.79, 7.72], [2.26, 4.53, 9.84], [-0.0, 6.8, 9.84], [-0.0, 4.53, 9.79], [2.27, 6.8, 11.94], [0.0, 4.53, 12.47], [2.27, 6.8, 14.88], [0.0, 4.53, 15.41], [0.0, 6.8, 17.51], [-6.8, 9.06, 17.51], [2.27, 6.8, 17.51], [4.53, 9.06, 19.62], [2.27, 6.8, 20.15], [0.0, 4.53, 22.56], [2.27, 6.8, 23.09], [2.26, 4.56, 24.98], [-0.0, 6.84, 25.21], [0.02, 4.57, 25.25], [2.45, 6.85, 27.22], [0.03, 0.28, 27.56], [0.0, 9.06, 7.32], [-2.27, 2.26, 7.72], [2.26, 9.06, 9.84], [-0.0, 11.33, 9.84], [-0.0, 9.06, 9.79], [-2.27, 2.27, 11.94], [0.0, 9.06, 12.47], [-2.27, 2.27, 14.88], [0.0, 9.06, 15.41], [-4.53, 2.27, 17.51], [2.27, 9.06, 17.51], [-2.27, 2.27, 17.51], [-0.0, 4.53, 19.62], [-2.27, 2.27, 20.15], [0.0, 9.06, 22.56], [-2.27, 2.27, 23.09], [2.26, 9.04, 25.1], [0.04, 11.29, 25.17], [-0.01, 9.06, 25.04], [-2.25, 2.25, 27.2], [0.46, 4.54, 27.75], [0.22, 6.65, 43.08], [2.6, 5.55, 42.67], [-0.58, 4.49, 41.66], [3.57, 7.76, 41.48], [1.06, 6.93, 40.41], [-1.44, 6.1, 39.52], [-5.16, 10.52, 39.29], [0.49, 4.85, 38.07], [1.96, 7.23, 37.83], [-2.33, 5.79, 36.88], [0.16, 6.63, 35.93], [2.76, 5.61, 35.68], [-0.63, 4.42, 34.51], [3.56, 7.79, 34.26], [1.08, 6.89, 33.4], [-1.44, 6.05, 32.46], [-5.16, 10.5, 32.24], [0.54, 4.84, 31.06], [1.85, 7.19, 30.76], [-2.21, 5.9, 29.82], [1.35, 3.25, 43.08], [-5.32, 6.69, 42.67], [-8.51, 5.63, 41.66], [-4.36, 8.9, 41.48], [-6.86, 8.06, 40.41], [-0.31, 2.7, 39.52], [-4.03, 7.12, 39.29], [-7.44, 5.99, 38.07], [-5.97, 8.36, 37.83], [-1.2, 2.39, 36.88], [1.29, 3.23, 35.93], [-5.17, 6.74, 35.68], [0.51, 1.05, 34.42], [-4.35, 8.88, 34.28], [-6.82, 8.01, 33.24], [-0.27, 2.64, 32.28], [-4.0, 7.17, 32.09], [-7.38, 6.18, 30.57], [-5.8, 8.56, 30.43], [-1.45, 2.68, 29.74], [-6.57, 4.38, 43.08], [-4.19, 3.29, 42.67], [-2.85, 11.29, 41.66], [-3.22, 5.5, 41.48], [-5.73, 4.67, 40.41], [-3.7, 12.89, 39.52], [-2.9, 3.72, 39.29], [-1.77, 11.65, 38.07], [-4.84, 4.97, 37.83], [-4.6, 12.59, 36.88], [-6.64, 4.36, 35.93], [-4.04, 3.34, 35.68], [-2.91, 11.33, 34.46], [-3.25, 5.51, 34.26], [-5.77, 4.72, 33.23], [-3.64, 12.93, 32.03], [-2.95, 3.73, 32.14], [-1.64, 11.66, 30.73], [-4.83, 5.03, 30.6], [-4.77, 11.66, 29.62], [-0.91, 10.04, 43.08], [1.47, 8.95, 42.67], [-1.72, 7.89, 41.66], [-2.09, 2.1, 41.48], [-0.07, 10.33, 40.41], [-2.57, 9.49, 39.52], [2.77, 9.39, 39.29], [-0.64, 8.25, 38.07], [0.83, 10.63, 37.83], [-3.47, 9.19, 36.88], [-0.97, 10.03, 35.93], [1.63, 9.01, 35.68], [-1.76, 7.89, 34.52], [-2.09, 2.08, 34.24], [-0.06, 10.38, 33.36], [-2.54, 9.6, 32.39], [2.79, 9.35, 32.04], [-0.58, 8.24, 31.26], [0.8, 10.58, 30.73], [-3.02, 9.08, 29.74]], "relaxed_positions_A": [[-4.53, 4.53, 7.32], [-2.27, 6.79, 7.72], [-2.27, 4.53, 9.84], [-4.53, 6.8, 9.84], [-4.53, 4.53, 9.79], [-2.27, 6.8, 11.94], [-4.53, 4.53, 12.47], [-2.27, 6.8, 14.88], [-4.53, 4.53, 15.41], [-4.53, 6.8, 17.51], [-2.27, 4.53, 17.51], [-2.27, 6.8, 17.51], [0.0, 9.06, 19.62], [-2.27, 6.8, 20.15], [-4.53, 4.53, 22.56], [-2.27, 6.8, 23.09], [-2.25, 4.57, 25.32], [-4.52, 6.76, 25.09], [-4.54, 4.49, 25.21], [-2.41, 6.95, 27.39], [0.64, 8.87, 28.36], [-4.53, 9.06, 7.32], [-2.27, 11.32, 7.72], [-2.27, 9.06, 9.84], [-4.53, 11.33, 9.84], [-4.53, 9.06, 9.79], [-2.27, 11.33, 11.94], [-4.53, 9.06, 12.47], [-2.27, 11.33, 14.88], [-4.53, 9.06, 15.41], [-4.53, 11.33, 17.51], [-2.27, 9.06, 17.51], [-2.27, 11.33, 17.51], [-4.53, 4.53, 19.62], [-2.27, 11.33, 20.15], [-4.53, 9.06, 22.56], [-2.27, 11.33, 23.09], [-2.24, 9.07, 25.33], [-4.49, 11.32, 25.23], [-4.53, 9.04, 25.13], [-2.51, 11.26, 27.81], [-4.8, 4.46, 27.82], [0.0, 0.0, 7.32], [-6.8, 6.79, 7.72], [-6.8, 4.53, 9.84], [-0.0, 2.27, 9.84], [4.53, 9.06, 9.79], [-6.8, 6.8, 11.94], [-9.06, 4.53, 12.47], [-6.8, 6.8, 14.88], [-9.06, 4.53, 15.41], [0.0, 2.27, 17.51], [-6.8, 4.53, 17.51], [-6.8, 6.8, 17.51], [-4.53, 9.06, 19.62], [-6.8, 6.8, 20.15], [-9.06, 4.53, 22.56], [-6.8, 6.8, 23.09], [-6.8, 4.54, 25.06], [-0.01, 2.31, 25.1], [-9.05, 4.54, 25.1], [-6.83, 6.68, 27.13], [-4.95, 8.77, 27.55], [0.0, 4.53, 7.32], [2.26, 6.79, 7.72], [2.26, 4.53, 9.84], [-0.0, 6.8, 9.84], [-0.0, 4.53, 9.79], [2.27, 6.8, 11.94], [0.0, 4.53, 12.47], [2.27, 6.8, 14.88], [0.0, 4.53, 15.41], [0.0, 6.8, 17.51], [-6.8, 9.06, 17.51], [2.27, 6.8, 17.51], [4.53, 9.06, 19.62], [2.27, 6.8, 20.15], [0.0, 4.53, 22.56], [2.27, 6.8, 23.09], [2.26, 4.56, 25.0], [0.01, 6.83, 25.24], [0.01, 4.57, 25.12], [2.44, 6.8, 27.21], [0.07, 0.3, 27.62], [0.0, 9.06, 7.32], [-2.27, 2.26, 7.72], [2.26, 9.06, 9.84], [-0.0, 11.33, 9.84], [-0.0, 9.06, 9.79], [-2.27, 2.27, 11.94], [0.0, 9.06, 12.47], [-2.27, 2.27, 14.88], [0.0, 9.06, 15.41], [-4.53, 2.27, 17.51], [2.27, 9.06, 17.51], [-2.27, 2.27, 17.51], [0.0, 4.53, 19.62], [-2.27, 2.27, 20.15], [0.0, 9.06, 22.56], [-2.27, 2.27, 23.09], [2.27, 9.04, 25.12], [0.05, 11.29, 25.18], [-0.0, 9.06, 24.99], [-2.24, 2.26, 27.24], [0.57, 4.53, 27.94], [0.22, 6.65, 43.13], [2.6, 5.56, 42.72], [-0.59, 4.5, 41.71], [3.57, 7.77, 41.53], [1.06, 6.94, 40.46], [-1.44, 6.1, 39.57], [-5.17, 10.52, 39.34], [0.49, 4.86, 38.13], [1.96, 7.24, 37.88], [-2.34, 5.8, 36.93], [0.16, 6.64, 35.98], [2.75, 5.61, 35.74], [-0.64, 4.45, 34.57], [3.56, 7.79, 34.29], [1.04, 6.92, 33.43], [-1.5, 6.05, 32.49], [-5.2, 10.52, 32.29], [0.48, 4.83, 31.14], [1.82, 7.14, 30.75], [-2.25, 5.91, 29.85], [1.35, 3.26, 43.13], [-5.33, 6.69, 42.72], [-8.52, 5.63, 41.71], [-4.36, 8.9, 41.53], [-6.87, 8.07, 40.46], [-0.31, 2.71, 39.57], [-4.03, 7.13, 39.34], [-7.44, 5.99, 38.13], [-5.97, 8.37, 37.88], [-1.21, 2.4, 36.93], [1.29, 3.24, 35.98], [-5.17, 6.75, 35.74], [0.52, 1.06, 34.49], [-4.36, 8.89, 34.33], [-6.86, 8.04, 33.3], [-0.33, 2.63, 32.37], [-4.06, 7.17, 32.11], [-7.44, 6.2, 30.72], [-5.85, 8.61, 30.46], [-1.45, 2.64, 29.8], [-6.58, 4.39, 43.13], [-4.2, 3.29, 42.72], [-2.85, 11.29, 41.71], [-3.23, 5.5, 41.53], [-5.74, 4.67, 40.46], [-3.71, 12.9, 39.57], [-2.9, 3.73, 39.34], [-1.78, 11.65, 38.13], [-4.84, 4.97, 37.88], [-4.6, 12.59, 36.93], [-6.64, 4.37, 35.98], [-4.04, 3.35, 35.74], [-2.9, 11.32, 34.53], [-3.26, 5.51, 34.3], [-5.78, 4.72, 33.28], [-3.67, 12.91, 32.12], [-2.99, 3.72, 32.17], [-1.66, 11.62, 30.81], [-4.85, 5.04, 30.62], [-4.78, 11.59, 29.64], [-0.92, 10.05, 43.13], [1.47, 8.96, 42.72], [-1.72, 7.9, 41.71], [-2.1, 2.11, 41.53], [-0.07, 10.33, 40.46], [-2.57, 9.5, 39.57], [2.76, 9.39, 39.34], [-0.64, 8.26, 38.13], [0.82, 10.64, 37.88], [-3.47, 9.2, 36.93], [-0.98, 10.03, 35.98], [1.62, 9.01, 35.74], [-1.76, 7.89, 34.58], [-2.1, 2.09, 34.27], [-0.07, 10.33, 33.4], [-2.59, 9.58, 32.44], [2.76, 9.32, 32.1], [-0.61, 8.23, 31.29], [0.8, 10.56, 30.74], [-3.05, 9.09, 29.81]], "largest_force_eV_per_A": 0.045}, "notes_on_the_results": {"warnings": ["The crystals have begun to react or mix, and the values include that. These atoms have lost at least half of their shortest bonds to their own crystal, and are bonded to the other: 1 Ca of Ca₄As₂O (from O to Ge)."]}, "run_times": ["structure search with the learned potential PET-MAD and D3 (185 atoms): 199 s on 16 vCPUs (Intel Xeon).", "r²SCAN+rVV10 potentials and edges of a bulk crystal in our DFT code (7 atoms): 5 s on 16 vCPUs (AMD EPYC).", "HSE06 band edges of a bulk crystal in our DFT code (7 atoms): 9 s on 16 vCPUs (AMD EPYC).", "r²SCAN+rVV10 relaxation of a slab in our DFT code, 5 runs (80 to 185 atoms): 188 to 1,543 s each on 16 vCPUs (Intel Xeon).", "r²SCAN+rVV10 single point of a slab in our DFT code, 2 runs (185 atoms): 539 to 689 s each on 60 vCPUs (Intel Xeon).", "r²SCAN+rVV10 single point of a slab in our DFT code, 3 runs (80 to 105 atoms): 175 to 317 s each on 16 vCPUs (Intel Xeon)."]}